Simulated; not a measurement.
{"material": "amorphous Si₉₀La₁₀ oxide", "family": "silicate, aluminate and oxynitride glasses", "design": {"Al": 0, "Mg": 0, "Sr": 0, "La": 10, "Y": 0, "Sc": 0, "Ta": 0, "Ti": 0, "nitrogen": 0}, "nominal_atomic_percent": {"Si": 30.51, "La": 3.39, "O": 66.1}, "method": "One small cell of this glass, which a learned potential quenched from the melt. r²SCAN in the DFT code relaxed the atoms without spin, in a cell whose volume the potential had set, and HSE06 was run on the result. A gap lies between a cell's highest filled and lowest empty levels at Γ, so tail and defect states count. The formation energy is from the elements' crystals and O₂ and N₂ molecules, with no correction. The quench is many orders of magnitude faster than any real melt's, and the glass has no hydrogen or pores, so a deposited film may be denser or lighter. This composition may crystallise or unmix when it is really melted.", "check_against_measurements": "None of these values has been checked against measurements.", "atoms_in_the_cell": {"La": 2, "O": 53, "Si": 25}, "shows_crystalline_order": false, "formation_energy_ev_per_atom": -2.952, "r2scan_gap_ev": 4.36, "hse06_gap_ev": 5.594, "relaxation": {"converged": true, "steps": 7, "energy_change_ev": -0.096, "largest_force_left_ev_per_angstrom": 0.048}, "structure_from_the_learned_potential": {"cubic_cell_side_angstrom": 10.694, "positions_angstrom": {"La": [[10.533, 5.017, 7.016], [9.903, 1.148, 4.758]], "O": [[10.024, 2.322, 8.178], [2.064, 10.653, 10.606], [4.592, 3.346, 1.399], [8.475, 7.145, 4.158], [0.811, 6.017, 0.46], [2.193, 6.362, 6.134], [7.366, 7.835, 6.38], [4.167, 7.968, 10.249], [2.513, 7.91, 8.228], [2.527, 1.23, 5.041], [8.848, 2.385, 10.506], [10.171, 7.461, 2.196], [5.555, 5.019, 3.237], [5.131, 8.079, 7.823], [9.312, 2.562, 2.296], [0.806, 10.362, 3.958], [7.629, 1.201, 8.506], [5.439, 4.493, 7.476], [2.805, 4.288, 10.413], [10.53, 0.681, 1.02], [6.677, 7.832, 0.507], [0.118, 7.294, 7.148], [9.303, 5.099, 2.724], [5.656, 7.747, 4.383], [5.494, 3.815, 9.856], [7.609, 3.497, 3.947], [3.824, 10.172, 8.766], [0.519, 3.32, 0.571], [4.573, 8.214, 2.099], [7.87, 3.83, 8.471], [0.443, 6.106, 4.27], [6.884, 6.035, 9.243], [3.207, 3.159, 6.695], [7.849, 1.354, 5.836], [10.61, 0.271, 6.635], [7.573, 8.514, 8.856], [10.452, 10.628, 9.256], [3.115, 6.828, 3.776], [1.946, 9.144, 6.032], [9.092, 6.97, 10.47], [6.85, 5.546, 5.378], [0.612, 2.998, 5.725], [5.065, 5.883, 0.906], [0.34, 8.726, 0.235], [1.802, 1.244, 8.324], [5.27, 3.347, 5.154], [2.425, 4.248, 4.478], [5.493, 1.835, 7.208], [3.502, 9.494, 4.108], [6.427, 10.148, 7.04], [7.178, 4.148, 1.42], [0.656, 4.681, 8.937], [3.785, 1.842, 9.971]], "Si": [[10.466, 7.264, 0.612], [7.596, 7.324, 9.952], [1.614, 7.779, 6.871], [2.088, 5.855, 4.579], [8.572, 2.415, 8.928], [2.207, 2.839, 5.433], [1.202, 4.587, 10.432], [0.489, 10.292, 10.663], [4.197, 8.079, 3.662], [7.047, 7.116, 4.994], [3.89, 8.54, 8.763], [4.088, 3.312, 10.534], [6.884, 0.985, 7.049], [10.06, 2.228, 0.863], [2.889, 0.641, 9.383], [6.308, 4.335, 4.478], [9.77, 6.493, 3.394], [5.602, 4.586, 1.69], [2.167, 10.242, 4.787], [6.627, 8.654, 7.54], [8.323, 3.852, 2.536], [0.221, 0.913, 8.038], [6.413, 4.57, 8.769], [4.824, 3.192, 6.695], [5.099, 7.491, 0.774]]}}, "structure_relaxed_by_dft": {"cubic_cell_side_angstrom": 10.694, "positions_angstrom": {"La": [[10.487, 5.1, 7.036], [9.897, 1.154, 4.78]], "O": [[10.008, 2.312, 8.161], [2.058, 10.646, 10.598], [4.562, 3.349, 1.405], [8.492, 7.111, 4.177], [0.798, 6.024, 0.471], [2.168, 6.36, 6.127], [7.379, 7.807, 6.382], [4.192, 7.976, 10.235], [2.519, 7.915, 8.228], [2.516, 1.244, 5.052], [8.859, 2.382, 10.505], [10.12, 7.486, 2.179], [5.537, 4.988, 3.246], [5.134, 8.091, 7.801], [9.307, 2.573, 2.283], [0.807, 10.361, 3.95], [7.619, 1.163, 8.553], [5.465, 4.484, 7.459], [2.785, 4.302, 10.407], [10.543, 0.688, 1.043], [6.689, 7.787, 0.51], [0.131, 7.327, 7.166], [9.306, 5.103, 2.699], [5.673, 7.739, 4.369], [5.462, 3.822, 9.854], [7.625, 3.501, 3.935], [3.829, 10.178, 8.764], [0.521, 3.319, 0.568], [4.585, 8.221, 2.088], [7.851, 3.792, 8.491], [0.458, 6.115, 4.227], [6.889, 6.016, 9.233], [3.227, 3.168, 6.693], [7.863, 1.418, 5.903], [10.629, 0.258, 6.633], [7.564, 8.497, 8.849], [10.446, 10.657, 9.264], [3.132, 6.829, 3.78], [1.964, 9.156, 6.026], [9.098, 6.963, 10.441], [6.853, 5.529, 5.375], [0.621, 3.032, 5.758], [5.037, 5.873, 0.904], [0.327, 8.734, 0.222], [1.802, 1.233, 8.318], [5.316, 3.298, 5.166], [2.441, 4.249, 4.473], [5.493, 1.825, 7.261], [3.513, 9.498, 4.099], [6.467, 10.14, 7.005], [7.163, 4.174, 1.431], [0.613, 4.682, 8.95], [3.762, 1.851, 9.979]], "Si": [[10.454, 7.277, 0.607], [7.595, 7.311, 9.945], [1.633, 7.798, 6.861], [2.099, 5.853, 4.575], [8.575, 2.383, 8.927], [2.202, 2.843, 5.446], [1.18, 4.595, 10.434], [0.481, 10.308, 10.663], [4.204, 8.087, 3.652], [7.048, 7.099, 4.99], [3.902, 8.55, 8.752], [4.066, 3.317, 10.544], [6.897, 0.988, 7.088], [10.062, 2.224, 0.866], [2.882, 0.64, 9.382], [6.317, 4.307, 4.476], [9.781, 6.49, 3.378], [5.58, 4.582, 1.692], [2.164, 10.249, 4.773], [6.632, 8.653, 7.529], [8.325, 3.856, 2.524], [0.221, 0.918, 8.027], [6.41, 4.548, 8.773], [4.841, 3.176, 6.702], [5.107, 7.485, 0.765]]}}, "run_times": ["a learned potential's quench at 7 K/ps in LAMMPS, 4 melts to a run, 4 runs (399 to 401 atoms): 4,296 to 4,379 s each on 4 vCPUs (AMD EPYC).", "a learned potential's quench of 6 small cells in LAMMPS (80 atoms): 176 s on 4 vCPUs (AMD EPYC).", "r²SCAN relaxation, 6 runs (80 to 82 atoms): 25 to 199 s each on 16 vCPUs (AMD EPYC, Intel Xeon).", "r²SCAN single point, 6 runs (80 to 82 atoms): 5 to 6 s each on 16 vCPUs (AMD EPYC).", "HSE06 single point, 6 runs (80 to 82 atoms): 11 to 27 s each on 16 vCPUs (AMD EPYC, Intel Xeon)."]}